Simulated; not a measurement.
{"property": "nucleation of a metal on a surface: a small cluster, flat against heaped", "metal": "Mg", "atoms": 2, "substrate": "bare GaN(10-10)", "series": ["Mg clusters on bare GaN(10-10), by the number of atoms", "Clusters of 2 atoms on bare GaN(10-10), by the metal", "Clusters of 2 Mg atoms, by the substrate"], "slab": "The slab was cut from the bulk crystal, with 4 bilayers and a bare, relaxed back. The lowest 2 are held. Its cell has 96 atoms.", "method": "Plane-wave PAW DFT, with a dipole correction, a 2×2 k-mesh and 0.03 eV of Gaussian smearing, from which the energies are extrapolated to none. r²SCAN+rVV10 (cutoff 510 eV) chose the structures. PBEsol (510 eV) and rev-vdW-DF2 (510 eV) relaxed those again wherever they give a value, with no wider search. All are on r²SCAN+rVV10's lattice. HSE06+D3(BJ) (510 eV) gives single points on r²SCAN+rVV10's structures. In the DFT code each final energy had a search for lower electronic states with collinear spins, which doesn't try every magnetic order. There is no spin–orbit, zero-point or thermal term, and no vibrations were calculated. The free atom is in each method's lowest state, which needn't be the real atom's.", "search": "The learned potentials PET-MAD-S v1.6.0 and PET-OMat-S v1.0.0 (with D3) and a third one relaxed 350 random, grown and altered starts, and any that split or came within 4.3 Å of its periodic image was dropped. r²SCAN+rVV10 at 450 eV on a 1×1 k-mesh shifted off Γ began to relax 11 of their low structures, and went on with 5, of which 3 had the full settings. A potential also chose some of the relaxations' steps, but every structure here ends on DFT's own forces (at most 0.06 eV/Å, or 0.08 in the other relaxed methods).", "definitions": "A cluster is heaped if an atom sits on top of others, or stands over 1.2 Å above one and clearly further from the slab, so an upright one counts. Any other is called flat, and can be tilted, puckered or even three-dimensional. Either may be a saddle. One under which a bond of the slab has parted counts apart, as reacted. Reactions, alloying and defects weren't searched for. But for their difference, the energies are of the lower of flat and heaped, and a positive binding is a gain.", "known_errors": "This method missed our own marks against measurements. In r²SCAN+rVV10, dimers' binding on metals had a median error of 47% (0.09 eV; always guessing the measured median gives 34%), too strong in 6 of 14, with the right sign in 10 of 11 changes over 0.1 eV. Lone atoms' binding, nearly all on metals, had a median error of 26% (0.53 eV; always guessing the measured median gives 15%), too strong in 21 of 26, with the right sign in 48 of 62 changes over 0.1 eV. Whether the flat cluster of six is the lower gave the observed wetting in 50 of 59 pairs, and wrongly said 'wets' in 9 and 'does not wet' in 0, while guessing that metals alone are wetted gets 50. No nitride, silica or passivated face was among these. A search of twice the effort from another seed, on 25 random pairs of this sort, ended over 0.1 eV lower for 8 of 129 structures and as much higher for 1 (by at most 1.2 eV, or 11% of that one's binding against free atoms). It found 6 forms that the first hadn't, and missed 3. With a denser mesh (and a metal one layer thicker) or a wider sheet, the binding per atom of 12 clusters of four against free atoms moved by at most 0.09 eV (2%). Heaped less flat moved by at most 0.11 eV (10% of its mean size), but for one case whose new search missed the lowest heap, by 2.0 eV.", "doubts": ["Some of these results are doubtful; see the notes after them."], "energies_eV": {"binding per atom, against lone adatoms": {"r²SCAN+rVV10": 0.01, "PBEsol": 0.0, "rev-vdW-DF2": -0.11, "HSE06+D3(BJ)": -0.04}, "binding of the last atom, against a lone adatom": {"r²SCAN+rVV10": 0.03, "PBEsol": 0.0, "rev-vdW-DF2": -0.21, "HSE06+D3(BJ)": -0.08}, "energy per atom over the bulk metal": {"r²SCAN+rVV10": -0.04, "PBEsol": 0.06, "rev-vdW-DF2": -0.14}, "binding per atom, against free atoms": {"r²SCAN+rVV10": 1.86, "PBEsol": 1.65, "rev-vdW-DF2": 1.52, "HSE06+D3(BJ)": 1.72}}, "agreement_on_the_sign": {"binding per atom, against lone adatoms": "too close to tell, as a value is within 0.04 eV of zero"}, "forms_not_found": {"heaped": "Of the heaped structures that r²SCAN+rVV10 followed, 3 became flat."}, "structures_in_r²SCAN+rVV10": {"surface_cell_ang": [[10.85, 0.0], [-4.94, 9.09]], "flat": {"shape": "a line", "raised_atoms": 0, "distances_between_neighbours_ang": [3.32], "each_atom's_nearest_in_the_slab_ang": ["N 2.09, N 2.09", "N 2.34, N 2.34, N 2.49, Ga 2.50, Ga 2.67, Ga 2.68"], "heights_over_the_clean_slab's_highest_atom_but_H_ang": [1.46, 1.28], "largest_move_of_a_slab_atom_but_H_ang": 0.51, "bader_charge_e": 3.13, "atoms'_Hirshfeld_moments_muB": [0.0, 0.0], "moment_of_the_cell_muB": 0.0, "highest_filled_and_lowest_empty_level_on_the_mesh_from_the_vacuum_eV": [-3.3, -2.84], "binding_within_the_cluster_lifted_off_and_frozen_eV": 0.13, "binding_of_that_frozen_cluster_to_the_slab_eV": 3.59, "distance_to_its_periodic_image_ang": 7.0, "atoms_from_its_middle_ang": ["Mg -0.79 1.46 0.09", "Mg 0.79 -1.46 -0.09"], "nearest_slab_atoms_ang": ["N 0.29 2.60 -1.29", "N -2.34 1.18 -1.29", "N 0.12 -3.32 -1.33", "N 2.73 -1.90 -1.33", "N 0.23 -0.43 -2.29", "Ga 1.15 -2.10 -2.48", "Ga 1.39 0.92 -1.16", "Ga -1.53 -0.67 -1.16", "Ga -1.31 2.42 -2.34"]}}, "states_in_HSE06+D3(BJ)": {"flat": {"moment_of_the_cell_muB": 0.0, "highest_filled_and_lowest_empty_level_on_the_mesh_from_the_vacuum_eV": [-3.39, -2.46]}, "clean slab": {"band_edges_from_the_vacuum_on_a_2x2_mesh_through_Gamma_eV": [-6.27, -3.46]}}, "lone_adatom": {"binding_against_the_free_atom_eV": {"r²SCAN+rVV10": 1.84, "PBEsol": 1.66, "rev-vdW-DF2": 1.62, "HSE06+D3(BJ)": 1.76}, "in_r²SCAN+rVV10": {"each_atom's_nearest_in_the_slab_ang": ["N 2.02"], "heights_over_the_clean_slab's_highest_atom_but_H_ang": [1.68], "largest_move_of_a_slab_atom_but_H_ang": 0.44, "bader_charge_e": 1.14, "atoms'_Hirshfeld_moments_muB": [0.0], "moment_of_the_cell_muB": 0.0, "highest_filled_and_lowest_empty_level_on_the_mesh_from_the_vacuum_eV": [-4.46, -3.15]}}, "free_atom's_unpaired_electrons": {"r²SCAN+rVV10": 0.0, "PBEsol": 0.0, "rev-vdW-DF2": 0.0, "HSE06+D3(BJ)": 0.0}, "bulk_metal_cohesive_energy_eV": {"r²SCAN+rVV10": 1.82, "PBEsol": 1.72, "rev-vdW-DF2": 1.37}, "clean_slab_in_r²SCAN+rVV10": {"band_edges_from_the_vacuum_on_a_2x2_mesh_through_Gamma_eV": [-5.87, -3.91]}, "notes_on_the_results": {"doubts": ["The lone adatom is only metastable. A separate search found one that stretches or opens a bond of the surface, and is more strongly bound by 0.95 eV in r²SCAN+rVV10 (34% of its binding)."]}, "run_times": ["relaxations with a learned potential, and not DFT, 5 runs (97 to 98 atoms): 1 to 19 s each on one shared H100.", "search for a cluster's structures on the learned potential PET-MAD-S v1.6.0, 2 runs (97 to 98 atoms): 172 to 540 s each on 8 vCPUs (AMD EPYC).", "search for a cluster's structures on the learned potential PET-OMat-S v1.0.0, 2 runs (97 to 98 atoms): 114 to 428 s each on 8 vCPUs (AMD EPYC, Intel Xeon).", "r²SCAN+rVV10 points of a first look at a cluster, in the DFT code, 8 runs (97 to 98 atoms): 9 to 14 s each on one H100.", "r²SCAN+rVV10 points of a first look at a cluster (first steps chosen on PET-MAD-S v1.6.0, corrected to them), in the DFT code, 2 runs (97 to 98 atoms): 18 to 21 s each on one H100.", "r²SCAN+rVV10 points of a first look at a cluster (first steps chosen on PET-OMat-S v1.0.0, corrected to them), in the DFT code, 8 runs (97 to 98 atoms): 15 to 20 s each on one H100.", "r²SCAN+rVV10 points that relax a cluster, in the DFT code (98 atoms): 10 s on one H100.", "r²SCAN+rVV10 points that relax a cluster (first steps chosen on PET-OMat-S v1.0.0, corrected to them), in the DFT code, 6 runs (97 to 98 atoms): 13 to 65 s each on one H100.", "r²SCAN+rVV10 points that relax a cluster, with the search for lower states, in the DFT code (98 atoms): 19 s on one H100.", "r²SCAN+rVV10 points that relax a cluster, with the search for lower states (first steps chosen on PET-OMat-S v1.0.0, corrected to them), in the DFT code, 3 runs (97 to 98 atoms): 46 to 68 s each on one H100.", "PBEsol points that relax a cluster, with the search for lower states, in the DFT code (98 atoms): 15 s on one H100.", "rev-vdW-DF2 points that relax a cluster, with the search for lower states, in the DFT code (98 atoms): 19 s on one H100.", "HSE06+D3(BJ) single point of a cluster on its slab, with the search for lower states, in the DFT code, 2 runs (97 to 98 atoms): 43 to 47 s each on one H100.", "r²SCAN+rVV10 single points of a cluster lifted off its slab, with the search for lower states, in the DFT code (2 atoms): 9 s on one H100.", "r²SCAN+rVV10 relaxation of a clean slab (96 atoms): 117 s on 16 vCPUs (AMD EPYC).", "test of whether clusters break a slab's bonds, on the learned potential PET-MAD-S v1.6.0 (100 atoms): 99 s on 4 vCPUs (Intel Xeon).", "test of whether clusters break a slab's bonds, on the learned potential PET-OMat-S v1.0.0 (100 atoms): 134 s on 4 vCPUs (AMD EPYC).", "drawing of a cluster's random starts, 8 runs (97 to 100 atoms): 2 to 5 s each on 4 vCPUs (AMD EPYC, Intel Xeon).", "r²SCAN+rVV10 points that relax a cluster (first steps chosen on PET-MAD-S v1.6.0, corrected to them), in the DFT code (97 atoms): 31 s on one H100.", "PBEsol relaxation of a clean slab, 2 runs (96 atoms): 19 to 77 s each on 16 vCPUs (AMD EPYC).", "PBEsol points that relax a cluster, with the search for lower states (first steps chosen on PET-OMat-S v1.0.0, corrected to them), in the DFT code (97 atoms): 19 s on one H100.", "rev-vdW-DF2 relaxation of a clean slab, 2 runs (96 atoms): 31 to 127 s each on 16 vCPUs (AMD EPYC).", "rev-vdW-DF2 points that relax a cluster, with the search for lower states (first steps chosen on PET-OMat-S v1.0.0, corrected to them), in the DFT code (97 atoms): 22 s on one H100.", "r²SCAN+rVV10 single point of a clean slab, with the search for lower states, in the DFT code (96 atoms): 79 s on 16 vCPUs (AMD EPYC).", "r²SCAN+rVV10 states of a free atom in the DFT code (1 atoms): 47 s on 8 vCPUs (AMD EPYC).", "r²SCAN+rVV10 relaxation of a bulk metal in the DFT code (2 atoms): 13 s on 8 vCPUs (AMD EPYC).", "r²SCAN+rVV10 single point of a clean slab, for its band edges, in the DFT code (96 atoms): 9 s on one H200.", "PBEsol single point of a clean slab, with the search for lower states, in the DFT code (96 atoms): 59 s on 16 vCPUs (AMD EPYC).", "PBEsol states of a free atom in the DFT code (1 atoms): 8 s on 8 vCPUs (AMD EPYC).", "PBEsol relaxation of a bulk metal in the DFT code (2 atoms): 9 s on 8 vCPUs (AMD EPYC).", "rev-vdW-DF2 single point of a clean slab, with the search for lower states, in the DFT code (96 atoms): 70 s on 16 vCPUs (AMD EPYC).", "rev-vdW-DF2 states of a free atom in the DFT code (1 atoms): 17 s on 8 vCPUs (AMD EPYC).", "rev-vdW-DF2 relaxation of a bulk metal in the DFT code (2 atoms): 11 s on 8 vCPUs (AMD EPYC).", "HSE06+D3(BJ) single point of a clean slab, with the search for lower states, in the DFT code (96 atoms): 40 s on one H100.", "HSE06+D3(BJ) states of a free atom in the DFT code (1 atoms): 50 s on 8 vCPUs (AMD EPYC 9755).", "HSE06+D3(BJ) single point of a clean slab, for its band edges, in the DFT code (96 atoms): 11 s on one H100."]}